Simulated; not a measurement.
{"formula": "La5Si2B8", "space_group": "P4/mbm", "property": "plasma frequency and Fermi velocity", "method": {"name": "r²SCAN", "program": "The DFT code and BoltzTraP2 26.3.1", "known_error": "In our tests on 28 metals, its plasma frequencies missed the measured ones by 13% in the median and were mostly too high, most of all in the magnets Fe and FeSn, at 1.7 and 2.6 times the measured."}, "notes": ["BoltzTraP2 interpolated the bands from 735 irreducible k-points. The sums over the Fermi surface are at 300 K, without spin–orbit coupling. The plasma frequency is Drude's, unscreened. All electrons are taken to have one mean free path λ, which isn't calculated. Correlations that make electrons heavier are left out."], "structure": {"cell": {"a": 7.468, "c": 8.986}, "sites": [["La", "2a", 0, 0, 0], ["La", "8k", 0.1795, 0.6795, 0.2794], ["Si", "4g", 0.3902, 0.8902, 0], ["B", "4e", 0, 0, 0.3572], ["B", "4h", 0.4068, 0.9068, 0.5], ["B", "8j", 0.0394, 0.1698, 0.5]], "relaxed_in": "r²SCAN", "starting_structure": "a guess, made by putting other elements into another crystal's structure, and relaxing or resizing it with learned potentials"}, "values": {"plasma_frequency_eV": 2.49, "rms_fermi_velocity_1e5_m_per_s": 3.42, "resistivity_times_mean_free_path_1e-16_ohm_m2": 29.4, "lowest_plasma_frequency_eV": 0.98, "highest_plasma_frequency_eV": 2.97, "resistivity_times_mean_free_path_along_best_axis_1e-16_ohm_m2": 21.0, "resistivity_times_mean_free_path_along_worst_axis_1e-16_ohm_m2": 150}, "ground_state": {"method": "r²SCAN", "program": "dft", "energy_above_hull_meV_per_atom": 54, "magnetic_order": "none"}, "notes_on_the_results": {"notes": ["The plasma frequency is 2.97 eV in the ab plane and 0.98 along c, with a root mean square of 2.49. On their own k-mesh, these sums have 0.34 states per eV and atom at the Fermi level.", "The resistivity times λ is 21.0 × 10⁻¹⁶ Ω m² in the ab plane and 150 along c, with a harmonic mean of 29.4."]}, "run_times": {"this_property": ["r²SCAN single point with band energies, 9 runs (30 atoms, 96 k-points): from 11 s (bands at 24 k-points) to 83 s (bands at 735 k-points) on 16 vCPUs (AMD EPYC), summing to 6.5 min.", "BoltzTraP2, band interpolation and Boltzmann transport, 5 runs (30 atoms, 10 bands): from 2 s (60 irreducible k-points) to 9 s (735 irreducible k-points) on 4 vCPUs (AMD EPYC), summing to 22 s.", "Together these used 1.7 vCPU-hours."]}}